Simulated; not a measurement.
{"property": "segregation of a dopant, solute or vacancy to a planar fault", "host": "Rh", "host_structure": "fcc", "fault": "top of the slip by 1/6[1 1 -2] on (1 1 1)", "guest": "Cu on a site of Rh", "series": ["Guests on sites of Rh at the top of the slip by 1/6[1 1 -2] on (1 1 1) in fcc Rh"], "definition": "A segregation energy is that of the cell with the guest at a site, less that with it at the reference, 9.9 Å from the fault's middle. A negative one means that the fault binds the guest. The crystal has slipped by 0.56 of the vector, where its energy is highest, so a negative one lowers the barrier to slip.", "method": "r²SCAN, with plane waves and PAW, in a fixed periodic cell of 120 sites, in which the faults lie 22 Å apart and the guest 9.3 Å from its images. The learned potential PET-MAD, which knows no charge, relaxed 15 starts, with the guest or its neighbours pushed off each site. r²SCAN relaxed every atom, from each ideal site, keeping each start's symmetry, with each atomic plane's centre held sideways. The plane waves faded out smoothly about a cutoff of 450 eV, with Gaussian smearing of 0.2 eV, and energies are taken to zero width. It was relaxed on 4×4×1 k-points, and its energy is on 7×7×2. The DFT code's search for lower electronic states ran on each final structure, on the coarser mesh, and included magnetic ones. PBEsol and RPBE repeated the main sites as single points on r²SCAN's structures, at 360 and 360 eV. The structures were scaled by 0.995 for PBEsol and 1.014 for RPBE, which brings the pure host to that functional's own volume. There is no spin–orbit coupling, and no vibration or temperature. Neighbours are listed out to 3.28 Å, or to 1.22 times the nearest one's distance if that is more.", "known_errors": "These segregation energies haven't been checked against measurements. Wider or longer cells, or denser k-meshes, moved the energies of ten substitutional solutes in nonmagnetic elemental metals by 0.005 eV (5%) on average, and at most by 0.02. Larger cells weren't tried in compounds. A search with three times the starts and no symmetry changed one of 13 cases drawn at random, none of them an interstitial, by over 0.01 eV. That was Ni in TiN, by 0.06, which can leave its site in several directions. A metal's expansion is an estimate, corrected by the finer mesh's stress and a guessed stiffness, and can differ by 0.05 Å from its relaxed structure's.", "segregation_energy_on_the_site_nearest_the_fault's_middle_eV": {"r2SCAN": -0.115, "PBEsol": -0.131, "RPBE": -0.113}, "agreement": "The methods agree on the sign. They span 0.018, or 15% of their mean size.", "sites": [{"height_ang": -1.14, "segregation_energy_eV": {"r2SCAN": -0.115, "PBEsol": -0.131, "RPBE": -0.113}, "r2SCAN": {"without_the_guest": {"neighbours_ang": "2 Rh at 2.649, 3 Rh at 2.680, 6 Rh at 2.688, 1 Rh at 3.193", "bader_charge_e": -0.01}, "neighbours_ang": "2 Rh at 2.627, 2 Rh at 2.658, 2 Rh at 2.670, 2 Rh at 2.680, 2 Rh at 2.696, 1 Rh at 2.704, 1 Rh at 3.182", "move_off_the_site_ang": 0.02, "bader_charge_e": 0.23, "segregation_on_the_coarser_mesh_eV": -0.114}}, {"height_ang": -3.32, "segregation_energy_eV": {"r2SCAN": -0.018, "PBEsol": -0.004, "RPBE": -0.007}, "r2SCAN": {"without_the_guest": {"neighbours_ang": "3 Rh at 2.680, 9 Rh at 2.687", "bader_charge_e": 0.01}, "neighbours_ang": "6 Rh at 2.671, 3 Rh at 2.676, 3 Rh at 2.684", "move_off_the_site_ang": 0.02, "bader_charge_e": 0.25, "segregation_on_the_coarser_mesh_eV": -0.025}}, {"height_ang": -5.52, "segregation_energy_eV": {"r2SCAN": 0.029}, "r2SCAN": {"without_the_guest": {"neighbours_ang": "12 Rh at 2.687", "bader_charge_e": 0.0}, "neighbours_ang": "6 Rh at 2.679, 6 Rh at 2.683", "move_off_the_site_ang": 0.0, "bader_charge_e": 0.24, "segregation_on_the_coarser_mesh_eV": 0.027}}, {"height_ang": -7.71, "segregation_energy_eV": {"r2SCAN": 0.009}, "r2SCAN": {"without_the_guest": {"neighbours_ang": "12 Rh at 2.688", "bader_charge_e": 0.0}, "neighbours_ang": "6 Rh at 2.679, 6 Rh at 2.684", "move_off_the_site_ang": 0.0, "bader_charge_e": 0.24, "segregation_on_the_coarser_mesh_eV": 0.009}}, {"height_ang": -9.91, "role": "the reference", "stands_at_eV": 0.0, "r2SCAN": {"without_the_guest": {"neighbours_ang": "12 Rh at 2.688", "bader_charge_e": 0.0}, "neighbours_ang": "6 Rh at 2.679, 6 Rh at 2.684", "move_off_the_site_ang": 0.0, "bader_charge_e": 0.24}}], "change_in_the_fault's_energy_for_each_percent_of_those_sites_mJ_per_m2": {"about": "It's an estimate for dilute guests spread at random, with no segregation. One part sums the energies on the 6 atomic planes of Rh nearest the fault, and is uncertain by about 1.4, from the reference alone. The other is from the fault's own stress, as each per cent changes the lattice by −0.038%, taken as alike along all axes.", "r2SCAN": -5.2, "its_parts": {"from_the_sites": -5.3, "from_the_lattice": 0.1}}, "relaxation_volume_at_the_reference_from_the_cell's_pressure_r2SCAN_ang3": -1.6, "clean_fault_r2SCAN": {"energy_mJ_per_m2": 496, "expansion_along_the_normal_ang": 0.06, "volume_for_each_site_ang3": 13.77}, "perfect_crystal_r2SCAN": {"space_group": "Fm-3m (225)", "unstrained_cell_to_which_the_indices_refer": {"a_ang": 3.801, "b_ang": 3.801, "c_ang": 3.801, "alpha": 90.0, "beta": 90.0, "gamma": 90.0}, "bulk_modulus_at_fixed_shape_and_sites_GPa": 281}, "structures_r2SCAN": {"about": "The atoms are those nearest the guest, in Å from it, with z along the fault's normal.", "cell_ang": [[8.063, -4.655, 0.0], [0.0, 9.311, 0.0], [-0.591, 1.21, 22.007]], "at_a_height_of_-1.14_ang": ["Cu 0.000 0.000 0.000", "Rh -0.602 1.201 2.257", "Rh 0.738 -1.123 2.258", "Rh 1.319 2.308 0.000", "Rh 2.658 -0.012 0.001", "Rh 1.323 -0.783 -2.183", "Rh -0.017 1.537 -2.185", "Rh -1.342 -2.319 -0.010", "Rh -2.679 -0.004 -0.012", "Rh 1.325 -2.348 -0.016", "Rh -1.370 2.321 -0.017", "Rh -1.356 -0.783 -2.205", "Rh -1.943 -1.121 2.257", "Rh 2.079 1.200 2.270", "Rh 2.666 1.539 -2.182", "Rh -0.012 -3.106 -2.186", "Rh -2.696 1.542 -2.186", "Rh -0.605 -3.454 2.267", "Rh -3.294 1.204 2.266", "Rh 0.737 3.530 2.268", "Rh 3.426 -1.126 2.270", "Rh -0.605 -0.349 4.441", "Rh -1.948 3.528 2.269", "Rh 2.082 -3.452 2.269", "Rh 4.017 -0.785 -2.185", "Rh 4.018 2.320 -0.002", "Rh 1.331 0.767 -4.381", "Rh -0.018 4.644 -0.009", "Rh 4.013 -2.338 -0.008", "Rh -1.357 0.768 -4.382"], "at_the_reference": ["Cu 0.000 0.000 0.000", "Rh -1.339 -2.318 0.000", "Rh 1.340 -2.319 0.001", "Rh 1.340 2.320 0.000", "Rh 2.679 0.001 0.000", "Rh -2.679 0.001 0.000", "Rh -1.340 2.321 0.000", "Rh 1.340 -0.772 -2.191", "Rh -1.340 0.775 2.192", "Rh 0.000 -1.547 2.193", "Rh -1.341 -0.773 -2.192", "Rh 0.000 1.549 -2.192", "Rh 1.342 0.776 2.192", "Rh -2.681 -1.547 2.189", "Rh 0.000 -3.096 -2.188", "Rh 2.681 -1.547 2.189", "Rh -2.681 1.549 -2.188", "Rh 2.682 1.549 -2.188", "Rh 0.000 3.098 2.188", "Rh -2.690 -3.100 -2.192", "Rh 4.032 -0.779 -2.191", "Rh 0.000 -4.654 0.000", "Rh 1.341 -3.880 2.192", "Rh 2.691 -3.101 -2.191", "Rh -4.031 0.781 2.191", "Rh 1.343 0.775 -4.389", "Rh 2.691 3.102 2.192", "Rh -4.031 -2.326 0.000", "Rh -1.342 -0.774 4.390", "Rh 0.000 -1.549 -4.389"]}, "run_times": ["r²SCAN relaxation of the perfect crystal, in the DFT code (1 atoms): 13 s on 8 vCPUs (AMD EPYC).", "r²SCAN single points of the perfect crystal, in the DFT code (10 atoms): 175 s on 8 vCPUs (AMD EPYC).", "r²SCAN relaxations and single points along a slip, in the DFT code, 2 runs (10 atoms): 179 to 1,861 s each on 16 vCPUs (AMD EPYC).", "a search of a guest's sites and forms on the learned potential PET-MAD (120 atoms): 37 s on 16 vCPUs (AMD EPYC).", "r²SCAN runs of the wide cell without a guest, in the DFT code, 2 runs (120 atoms): 176 to 1,125 s each on 16 vCPUs (AMD EPYC).", "r²SCAN relaxation and single point of a guest at one site, in the DFT code, 5 runs (120 atoms): 5,202 to 6,885 s each on 16 vCPUs (Intel Xeon).", "PBEsol search for the perfect crystal's volume, in the DFT code (1 atoms): 7 s on 8 vCPUs (AMD EPYC).", "PBEsol single points on r²SCAN's structures, in the DFT code, 3 runs (120 atoms): 1,141 to 1,330 s each on 16 vCPUs (Intel Xeon, Intel Xeon 6975P-C).", "RPBE search for the perfect crystal's volume, in the DFT code (1 atoms): 8 s on 8 vCPUs (AMD EPYC).", "RPBE single points on r²SCAN's structures, in the DFT code, 3 runs (120 atoms): 1,087 to 2,221 s each on 16 vCPUs (Intel Xeon, Intel Xeon 6975P-C)."]}